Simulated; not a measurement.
{"material": "Fddd Sc₂S₃(001) on Fd-3m C(110)", "family": "junctions of semiconductors and insulators", "design": {"substrate": "C", "film": "Sc2S3", "fit": 1}, "method": "One abrupt interface between two stoichiometric slabs in vacuum, at 0 K, with the film strained to the substrate. Indices are on the axes of each space group's standard setting. Each crystal was relaxed beforehand in r²SCAN+rVV10 in VASP. The learned potential PET-MAD ranked its faces and endings, and with D3 chose the arrangement, and but for magnetic metals and some other magnets set the film's thinning and inner displacements and each slab's far face, which DFT holds as they are. r²SCAN+rVV10 in our DFT code (PAW, 480 eV, dipole correction) relaxed up to 6 Å on each side of the interface, and the same atoms of each slab alone, for up to three pairs of endings. The values are those of the pair with the highest work of separation less the cost of its two cuts, which is the potential's less what the bare slabs gain in DFT. A bare slab of diamond, Si, Ge or SiC is then run again, as a single point, from alternating spins on its atoms that lack a fourth neighbour. If that lowers it by over 0.02 J/m², the joined cell is run from the same start. A cell that spin lowers by over 0.005 J/m², and leaves with a force of over 0.3 eV/Å, is relaxed again with it, and each cell's lowest state counts. That is done for the first pair of endings, and for any other that trails it by less than the first's bare slabs gain plus 0.15 J/m², and their ranking then counts each joined cell's gain too. Band edges are those of the unstrained bulk crystals in HSE06, plus any spin–orbit shift, lined up by the atoms' potentials in each slab's middle, and followed to the interface along any field there.", "check_against_measurements": {"summary": "The valence offsets were compared with published measurements on 103 pairs, whatever face was measured, and the conduction offsets on 40, many of them derived from measured gaps. They were 0.91 and 0.93 eV off (root mean square). Half of the valence offsets were within 0.38 eV, but 19 missed by over 1 eV, and the worst by 3.9 eV. Sorted afterwards, those with a face that is said to be made neutral by a partly filled plane, or with a warning of a field, did no better than predicting no change, and those with a gap of over 6 eV were about 1.2 eV off. The work and the dipole are unchecked. About a fifth of the library was added after this comparison: most of its magnets, ordered alloys and semimetals, every crystal of over 24 atoms, and those with Pr, Nd or a noble gas.", "properties": {"valence offset": {"bar": "missed, with a mean error in a change of 0.92 eV, against a bar of 0.35 and 1.76 for predicting no change", "least_change_taken_as_resolved": "0.95 eV"}, "conduction offset": {"bar": "missed, with a mean error in a change of 0.70 eV, against a bar of 0.35 and 1.42 for predicting no change", "least_change_taken_as_resolved": "0.95 eV"}}}, "known_limit": "Our DFT code often warns that a k-mesh, which is shifted off Γ, lacks the crystal's symmetry. For 107 bulk crystals with that warning, the HSE06 gaps were within 0.1 eV of VASP's. Its effect on the slabs is untested.", "warnings": ["Nothing tests how far the two crystals would react in time, or whether this interface could be grown. Other faces, endings or oxygen contents can give very different values."], "caution": "Some of these results are doubtful; see the notes after them.", "substrate": {"formula": "C", "space_group": "Fd-3m", "lattice_lengths_A": [3.559, 3.559, 3.559], "face": "(110)", "cells_in_the_ending": 1, "outer_planes_before_relaxing": "C₂, C₂ at 1.3 Å, C₂ at 2.5 Å", "hse06_gap_eV": 5.3, "r2scan_rvv10_gap_without_spin_orbit_coupling_eV": 4.34, "spin_orbit_coupling_included": false, "bare_ionisation_energy_eV": 6.65, "bare_electron_affinity_eV": 1.35}, "film": {"formula": "Sc2S3", "space_group": "Fddd", "lattice_lengths_A": [7.385, 10.382, 22.053], "face": "(001)", "cells_in_the_ending": 1, "outer_planes_before_relaxing": "ScS₂, Sc₂S₂ at 1.8 Å", "on_the_relaxed_bare_face": "each element's outermost atom lies at a depth of 0.0 Å for S and 0.3 Å for Sc", "note": "The lattice lengths are the unstrained crystal's, and the bare levels the strained film's.", "hse06_gap_eV": 1.93, "r2scan_rvv10_gap_without_spin_orbit_coupling_eV": 1.31, "spin_orbit_coupling_included": false, "bare_ionisation_energy_eV": 5.89, "bare_electron_affinity_eV": 3.96}, "fit": "1 cell of Sc₂S₃(001) on 4 of C(110), with [1-10] along [1-1-1], in 35.8 Å² and 136 atoms; the film is strained by −3.0% and −3.6% in the plane and +1.8% along its normal", "values": {"valence_offset_eV": 0.13, "conduction_offset_eV": -3.24, "work_of_separation_J_per_m2": 1.1, "shortest_distance_across_A": 1.92, "interface_dipole_eV": -0.63, "alignment": "between types I and II, as the two valence edges are nearly level"}, "standard_errors": {}, "definitions": {"valence_offset_eV": "The film's valence edge less the substrate's.", "conduction_offset_eV": "The film's conduction edge less the substrate's.", "work_of_separation_J_per_m2": "The energy to part the interface into two relaxed slabs, with the film still strained.", "shortest_distance_across_A": "The shortest distance between an atom of the substrate and one of the film.", "interface_dipole_eV": "How far joining raises the film's levels against the substrate's, from where a common vacuum level puts them."}, "search": ["the learned potential PET-MAD, with D3's dispersion, relaxed 32 placings, and has a work of separation of 1.50 J/m² for this one", "C ends, before relaxing and in one cell of its face, in C₂, C₂ at 1.3 Å, C₂ at 2.5 Å", "Sc₂S₃ ends, before relaxing and in one cell of its face, in ScS₂, Sc₂S₂ at 1.8 Å", "the far face of C, away from the interface, is capped with hydrogen, which the count of atoms includes"], "other_endings": [], "bonding": "shortest distance across 1.92 Å (S–C, the film's atom first); contacts within 1.17 times their covalent radii and 0.7 Å of both atoms' shortest: S–C 5.6 per nm² at 1.92 Å, Sc–C 11.2 per nm² at 2.26–2.62 Å", "structure": {"cell_A": [[5.033, 3.559, 0.0], [-5.033, 3.559, 0.0], [0.0, 0.0, 50.4]], "symbols": "C C C C C C C C C C C C C C C C C C C C C C H H C C C C C C C C C C C C C C C C C C C C C C H H C C C C C C C C C C C C C C C C C C C C C C H H C C C C C C C C C C C C C C C C C C C C C C H H Sc S S Sc S S Sc S S Sc Sc S S Sc S S Sc S S Sc Sc S S Sc S S Sc S S Sc Sc S S Sc S S Sc S S Sc", "substrate_atoms": 96, "positions_from_the_learned_potential_A": [[-1.26, 6.21, 8.27], [2.52, 1.8, 8.27], [-2.52, 4.44, 9.5], [-1.26, 3.56, 9.5], [-1.26, 6.23, 10.75], [-2.52, 5.34, 10.75], [-2.52, 4.45, 12.01], [-1.26, 3.56, 12.01], [3.77, 2.67, 13.27], [2.52, 1.78, 13.27], [-2.52, 4.45, 14.52], [-1.26, 3.56, 14.52], [3.77, 2.67, 15.78], [2.52, 1.78, 15.78], [-2.52, 4.45, 17.04], [-1.26, 3.56, 17.04], [-1.26, 6.22, 18.29], [-2.52, 5.33, 18.29], [-2.52, 4.43, 19.56], [-1.26, 3.57, 19.56], [-1.26, 6.1, 20.62], [2.56, 1.82, 20.77], [3.77, 3.25, 7.36], [-2.52, 4.76, 7.36], [1.26, 2.65, 8.27], [-0.0, 1.8, 8.27], [-0.0, 0.89, 9.5], [-3.78, 3.56, 9.5], [1.26, 2.67, 10.75], [0.0, 1.78, 10.75], [0.0, 0.89, 12.01], [-3.77, 3.56, 12.01], [1.26, 2.67, 13.27], [0.0, 1.78, 13.27], [-0.0, 0.89, 14.52], [-3.77, 3.56, 14.52], [1.26, 2.67, 15.78], [0.0, 1.78, 15.78], [0.0, 0.89, 17.04], [-3.77, 3.56, 17.04], [1.26, 2.67, 18.3], [0.0, 1.78, 18.29], [0.01, 0.88, 19.58], [-3.78, 3.57, 19.57], [1.27, 2.63, 20.82], [-0.0, 1.87, 20.67], [1.26, 3.25, 7.36], [-0.0, 1.2, 7.36], [1.26, 6.21, 8.27], [-0.0, 5.36, 8.27], [-0.0, 4.44, 9.5], [1.26, 3.56, 9.5], [1.26, 6.23, 10.75], [0.0, 5.34, 10.75], [0.0, 4.45, 12.01], [1.26, 3.56, 12.01], [-3.77, 2.67, 13.27], [0.0, 5.34, 13.27], [-0.0, 4.45, 14.52], [1.26, 3.56, 14.52], [-3.77, 2.67, 15.78], [0.0, 5.34, 15.78], [0.0, 4.45, 17.04], [1.26, 3.56, 17.04], [1.25, 6.23, 18.3], [-0.0, 5.33, 18.29], [0.0, 4.43, 19.56], [1.26, 3.57, 19.57], [1.24, 6.19, 20.82], [-0.04, 5.38, 20.77], [-3.78, 3.25, 7.36], [-0.0, 4.76, 7.36], [-1.26, 2.65, 8.27], [-2.52, 1.8, 8.27], [2.52, 4.44, 9.5], [3.77, 3.56, 9.5], [-1.26, 2.67, 10.75], [2.52, 5.34, 10.75], [2.52, 4.45, 12.01], [3.77, 3.56, 12.01], [-1.26, 2.67, 13.27], [-2.52, 1.78, 13.27], [2.52, 4.45, 14.52], [3.77, 3.56, 14.52], [-1.26, 2.67, 15.78], [-2.52, 1.78, 15.78], [2.52, 4.45, 17.04], [3.77, 3.56, 17.04], [-1.26, 2.67, 18.3], [-2.52, 1.78, 18.29], [2.51, 4.44, 19.58], [3.77, 3.6, 19.58], [-1.26, 2.56, 20.85], [-2.51, 1.87, 20.67], [-1.26, 3.25, 7.36], [2.52, 4.76, 7.36], [1.25, 5.43, 42.77], [-1.37, 1.88, 43.04], [-1.15, 5.42, 43.04], [3.77, 3.65, 41.24], [1.25, 3.63, 41.12], [-3.77, 3.67, 41.12], [-1.26, 3.65, 41.22], [-1.26, 5.44, 39.35], [-1.26, 1.85, 39.35], [1.25, 5.43, 39.24], [3.77, 3.65, 37.45], [-3.77, 3.62, 37.4], [1.25, 3.67, 37.4], [1.26, 1.87, 35.6], [-1.26, 1.84, 35.57], [-1.26, 5.45, 35.57], [1.26, 5.43, 35.54], [1.25, 3.62, 33.74], [-3.77, 3.68, 33.74], [3.77, 3.65, 33.69], [1.25, 1.87, 31.84], [-1.26, 5.46, 31.79], [-1.27, 1.84, 31.79], [-1.26, 3.65, 29.99], [-3.78, 3.67, 29.96], [1.25, 3.62, 29.96], [3.77, 3.65, 29.93], [-1.27, 1.89, 28.13], [-1.26, 5.4, 28.13], [1.26, 1.87, 28.07], [-1.26, 3.66, 26.23], [1.27, 3.62, 26.16], [-3.79, 3.65, 26.16], [1.32, 5.44, 24.41], [-1.25, 5.57, 24.55], [-1.27, 2.07, 24.24], [1.19, 1.87, 24.38], [-3.83, 3.54, 22.46], [1.31, 3.54, 22.46], [-1.26, 4.23, 22.46]], "relaxed_positions_A": [[-1.26, 6.21, 8.27], [2.52, 1.8, 8.27], [-2.52, 4.44, 9.5], [-1.26, 3.56, 9.5], [-1.26, 6.23, 10.75], [-2.52, 5.34, 10.75], [-2.52, 4.45, 12.01], [-1.26, 3.56, 12.01], [3.77, 2.67, 13.27], [2.52, 1.78, 13.27], [-2.52, 4.45, 14.52], [-1.26, 3.56, 14.52], [3.77, 2.67, 15.78], [2.52, 1.78, 15.78], [-2.52, 4.45, 17.04], [-1.26, 3.56, 17.04], [-1.26, 6.23, 18.3], [-2.51, 5.33, 18.3], [-2.51, 4.42, 19.56], [-1.26, 3.55, 19.55], [-1.25, 6.1, 20.64], [2.56, 1.82, 20.74], [3.77, 3.25, 7.36], [-2.52, 4.76, 7.36], [1.26, 2.65, 8.27], [-0.0, 1.8, 8.27], [-0.0, 0.89, 9.5], [-3.78, 3.56, 9.5], [1.26, 2.67, 10.75], [0.0, 1.78, 10.75], [0.0, 0.89, 12.01], [-3.77, 3.56, 12.01], [1.26, 2.67, 13.27], [0.0, 1.78, 13.27], [0.0, 0.89, 14.52], [-3.77, 3.56, 14.52], [1.26, 2.67, 15.78], [0.0, 1.78, 15.78], [0.0, 0.89, 17.04], [-3.77, 3.56, 17.04], [1.27, 2.66, 18.3], [0.01, 1.79, 18.29], [0.01, 0.9, 19.57], [-3.78, 3.57, 19.58], [1.29, 2.63, 20.81], [0.01, 1.86, 20.71], [1.26, 3.25, 7.36], [-0.0, 1.2, 7.36], [1.26, 6.21, 8.27], [-0.0, 5.36, 8.27], [-0.0, 4.44, 9.5], [1.26, 3.56, 9.5], [1.26, 6.23, 10.75], [0.0, 5.34, 10.75], [0.0, 4.45, 12.01], [1.26, 3.56, 12.01], [-3.77, 2.67, 13.27], [0.0, 5.34, 13.27], [0.0, 4.45, 14.52], [1.26, 3.56, 14.52], [-3.77, 2.67, 15.78], [0.0, 5.34, 15.78], [0.0, 4.45, 17.04], [1.26, 3.56, 17.04], [1.25, 6.22, 18.31], [-0.0, 5.33, 18.3], [0.0, 4.42, 19.56], [1.26, 3.56, 19.57], [1.24, 6.19, 20.8], [-0.04, 5.38, 20.74], [-3.78, 3.25, 7.36], [-0.0, 4.76, 7.36], [-1.26, 2.65, 8.27], [-2.52, 1.8, 8.27], [2.52, 4.44, 9.5], [3.77, 3.56, 9.5], [-1.26, 2.67, 10.75], [2.52, 5.34, 10.75], [2.52, 4.45, 12.01], [3.77, 3.56, 12.01], [-1.26, 2.67, 13.27], [-2.52, 1.78, 13.27], [2.52, 4.45, 14.52], [3.77, 3.56, 14.52], [-1.26, 2.67, 15.78], [-2.52, 1.78, 15.78], [2.52, 4.45, 17.04], [3.77, 3.56, 17.04], [-1.26, 2.66, 18.29], [-2.52, 1.78, 18.29], [2.51, 4.45, 19.57], [3.78, 3.62, 19.6], [-1.25, 2.62, 20.84], [-2.51, 1.86, 20.7], [-1.26, 3.25, 7.36], [2.52, 4.76, 7.36], [1.25, 5.47, 42.81], [-1.38, 1.92, 43.08], [-1.16, 5.46, 43.08], [3.77, 3.69, 41.27], [1.24, 3.67, 41.16], [-3.78, 3.71, 41.15], [-1.27, 3.69, 41.26], [-1.26, 5.49, 39.39], [-1.27, 1.9, 39.39], [1.25, 5.47, 39.28], [3.77, 3.69, 37.49], [-3.78, 3.67, 37.44], [1.25, 3.72, 37.44], [1.25, 1.91, 35.64], [-1.27, 1.89, 35.61], [-1.26, 5.5, 35.61], [1.25, 5.47, 35.58], [1.24, 3.66, 33.78], [-3.78, 3.72, 33.78], [3.77, 3.69, 33.73], [1.25, 1.91, 31.88], [-1.26, 5.5, 31.83], [-1.27, 1.88, 31.83], [-1.26, 3.69, 30.03], [-3.78, 3.72, 30.0], [1.25, 3.67, 30.0], [3.77, 3.69, 29.96], [-1.27, 1.94, 28.17], [-1.26, 5.45, 28.16], [1.25, 1.91, 28.11], [-1.26, 3.71, 26.26], [1.27, 3.66, 26.18], [-3.79, 3.69, 26.19], [1.31, 5.49, 24.44], [-1.25, 5.58, 24.55], [-1.27, 2.07, 24.3], [1.19, 1.92, 24.39], [-3.82, 3.56, 22.49], [1.31, 3.57, 22.48], [-1.25, 4.21, 22.45]], "largest_force_eV_per_A": 0.25}, "spins_of_the_dangling_bonds": ["from a start with alternating spins, and in our DFT code's spheres, the 8 atoms with dangling bonds on C's joining face keep 0.26 µB, of both signs, when it's bare, and 0.00 to 0.28 µB, of both signs, in the joined cell", "spin on the dangling bonds of its joining face lowers C's bare slab by 0.31 J/m², once it's relaxed again", "starting the dangling bonds with spin lowers the joined cell by 0.15 J/m², once it's relaxed again"], "notes_on_the_results": {"warnings": ["Alone, the slab of C has states deep in its gap, as a face that isn't fully reconstructed does. Its bare levels, the dipole and the work may therefore be far from a real surface's, and so may the line-up where the crystals hardly bond.", "The joined cell has next to no gap in r²SCAN, so the offsets depend on how the states there are filled.", "The dangling bonds' spins were started only in the collinear ways that the method names, on structures that were found without them. r²SCAN often favours magnetism too much, and the real face may have none."]}, "run_times": ["structure search with the learned potential PET-MAD and D3 (136 atoms): 398 s on 16 vCPUs (Intel Xeon).", "r²SCAN+rVV10 potentials and edges of a bulk crystal in our DFT code, 2 runs (2 to 20 atoms): 6 to 7 s each on 16 vCPUs (AMD EPYC).", "HSE06 band edges of a bulk crystal in our DFT code (2 atoms): 4 s on 16 vCPUs (AMD EPYC).", "HSE06 band edges of a bulk crystal in our DFT code (20 atoms): 10 s on 60 vCPUs (AMD EPYC).", "r²SCAN+rVV10 relaxation of a slab in our DFT code, 3 runs (40 to 136 atoms): 50 to 1,358 s each on 16 vCPUs (Intel Xeon).", "r²SCAN+rVV10 single point of a slab in our DFT code, 3 runs (40 to 136 atoms): 18 to 96 s each on 16 vCPUs (Intel Xeon).", "r²SCAN+rVV10 single point of a slab, from further starts of its spins, in our DFT code, 4 runs (96 to 136 atoms): 59 to 648 s each on 16 vCPUs (Intel Xeon).", "r²SCAN+rVV10 relaxation of a slab, from further starts of its spins, in our DFT code, 2 runs (96 to 136 atoms): 593 to 1,933 s each on 16 vCPUs (AMD EPYC, Intel Xeon).", "HSE06 band edges of C, at listed points and over the zone, in our DFT code (2 atoms): 6 s on 16 vCPUs (AMD EPYC).", "HSE06 band edges of Sc₂S₃, at listed points and over the zone, in our DFT code (20 atoms): 44 s on 16 vCPUs (AMD EPYC)."]}